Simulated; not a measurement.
{"material": "P6₃/mmc MoS₂(0001) on I4/mcm SrS₂(112)", "family": "junctions of semiconductors and insulators", "design": {"substrate": "SrS2", "film": "MoS2", "fit": 1}, "method": "One abrupt interface between two stoichiometric slabs in vacuum, at 0 K, with the film strained to the substrate. Indices are on the axes of each space group's standard setting. Each crystal was relaxed beforehand in r²SCAN+rVV10 in VASP. The learned potential PET-MAD ranked its faces and endings, and with D3 chose the arrangement, and but for magnetic metals and some other magnets set the film's thinning and inner displacements and each slab's far face, which DFT holds as they are. r²SCAN+rVV10 in our DFT code (PAW, 480 eV, dipole correction) relaxed up to 6 Å on each side of the interface, and the same atoms of each slab alone, for up to three pairs of endings. The values are those of the pair with the highest work of separation less the cost of its two cuts, which is the potential's less what the bare slabs gain in DFT. Band edges are those of the unstrained bulk crystals in HSE06, plus any spin–orbit shift from r²SCAN in VASP, lined up by the atoms' potentials in each slab's middle, and followed to the interface along any field there.", "check_against_measurements": {"summary": "The valence offsets were compared with published measurements on 103 pairs, whatever face was measured, and the conduction offsets on 40, many of them derived from measured gaps. They were 0.91 and 0.93 eV off (root mean square). Half of the valence offsets were within 0.38 eV, but 19 missed by over 1 eV, and the worst by 3.9 eV. Sorted afterwards, those with a face that is said to be made neutral by a partly filled plane, or with a warning of a field, did no better than predicting no change, and those with a gap of over 6 eV were about 1.2 eV off. The work and the dipole are unchecked. About a fifth of the library was added after this comparison: most of its magnets, ordered alloys and semimetals, every crystal of over 24 atoms, and those with Pr, Nd or a noble gas.", "properties": {"valence offset": {"bar": "missed, with a mean error in a change of 0.92 eV, against a bar of 0.35 and 1.76 for predicting no change", "least_change_taken_as_resolved": "0.95 eV"}, "conduction offset": {"bar": "missed, with a mean error in a change of 0.70 eV, against a bar of 0.35 and 1.42 for predicting no change", "least_change_taken_as_resolved": "0.95 eV"}}}, "known_limit": "Our DFT code often warns that a k-mesh, which is shifted off Γ, lacks the crystal's symmetry. For 107 bulk crystals with that warning, the HSE06 gaps were within 0.1 eV of VASP's. Its effect on the slabs is untested.", "warnings": ["Nothing tests how far the two crystals would react in time, or whether this interface could be grown. Other faces, endings or oxygen contents can give very different values."], "substrate": {"formula": "SrS2", "space_group": "I4/mcm", "lattice_lengths_A": [6.103, 6.103, 7.635], "face": "(112)", "cells_in_the_ending": 1, "outer_planes_before_relaxing": "S, Sr₂S₂ at 0.7 Å, S at 1.4 Å, S at 2.9 Å", "on_the_relaxed_bare_face": "each element's outermost atom lies at a depth of 0.0 Å for S and 0.8 Å for Sr", "hse06_gap_eV": 2.38, "r2scan_rvv10_gap_without_spin_orbit_coupling_eV": 1.68, "spin_orbit_coupling_included": true, "bare_ionisation_energy_eV": 4.36, "bare_electron_affinity_eV": 1.98}, "film": {"formula": "MoS2", "space_group": "P6_3/mmc", "lattice_lengths_A": [3.175, 3.175, 12.402], "face": "(0001)", "cells_in_the_ending": 1, "outer_planes_before_relaxing": "S, Mo at 1.6 Å", "on_the_relaxed_bare_face": "each element's outermost atom lies at a depth of 0.0 Å for S and 1.5 Å for Mo", "note": "The lattice lengths are the unstrained crystal's, and the bare levels the strained film's.", "hse06_gap_eV": 1.45, "r2scan_rvv10_gap_without_spin_orbit_coupling_eV": 1.01, "spin_orbit_coupling_included": true, "bare_ionisation_energy_eV": 5.81, "bare_electron_affinity_eV": 4.37}, "fit": "11 cells of MoS₂(0001) on 2 of SrS₂(112), with [5-4-10] along [1-10], in 99.5 Å² and 216 atoms; the film is strained by +4.7% and −1.1% in the plane and −0.4% along its normal", "values": {"valence_offset_eV": -0.7, "conduction_offset_eV": -1.63, "work_of_separation_J_per_m2": 0.43, "shortest_distance_across_A": 2.97, "interface_dipole_eV": 0.75, "alignment": "staggered (type II), with the lower conduction edge in MoS₂ and the higher valence edge in SrS₂"}, "standard_errors": {}, "definitions": {"valence_offset_eV": "The film's valence edge less the substrate's.", "conduction_offset_eV": "The film's conduction edge less the substrate's.", "work_of_separation_J_per_m2": "The energy to part the interface into two relaxed slabs, with the film still strained.", "shortest_distance_across_A": "The shortest distance between an atom of the substrate and one of the film.", "interface_dipole_eV": "How far joining raises the film's levels against the substrate's, from where a common vacuum level puts them."}, "search": ["the learned potential PET-MAD, with D3's dispersion, relaxed 32 placings, and has a work of separation of 0.50 J/m² for this one", "SrS₂ ends, before relaxing and in one cell of its face, in S, Sr₂S₂ at 0.7 Å, S at 1.4 Å, S at 2.9 Å", "MoS₂ ends, before relaxing and in one cell of its face, in S, Mo at 1.6 Å"], "other_endings": [], "bonding": "shortest distance across 2.97 Å (S–S, the film's atom first); contacts within 1.17 times their covalent radii and 0.7 Å of both atoms' shortest: S–Sr 4.0 per nm² at 3.27–3.45 Å", "structure": {"cell_A": [[0.0, 8.631, 0.0], [-11.523, 0.0, 0.0], [0.0, 0.0, 56.0]], "symbols": "S Sr Sr S S S S Sr Sr S S S S Sr Sr S S S S Sr Sr S S S S Sr Sr S S S S Sr Sr S S S S Sr Sr S S S S Sr Sr S S S S Sr Sr S S S S Sr Sr S S S S Sr Sr S S S S Sr Sr S S S S Sr Sr S S S S Sr Sr S S S S Mo S S Mo S S Mo S S Mo S S Mo S S Mo S S Mo S S Mo S S Mo S S Mo S S Mo S S Mo S S Mo S S Mo S S Mo S S Mo S S Mo S S Mo S S Mo S S Mo S S Mo S S Mo S S Mo S S Mo S S Mo S S Mo S S Mo S S Mo S S Mo S S Mo S S Mo S S Mo S S Mo S S Mo S S Mo S S Mo S S Mo S S Mo S S Mo S S Mo S S Mo S S Mo S S Mo S S Mo S", "substrate_atoms": 84, "positions_from_the_learned_potential_A": [[-1.12, 6.47, 6.72], [-4.98, 8.6, 7.54], [-4.98, 4.35, 7.54], [-2.06, 1.1, 7.44], [-2.06, 3.22, 7.44], [-2.72, 6.48, 8.08], [-4.5, 2.16, 9.61], [-2.38, 4.31, 10.3], [-2.38, 0.01, 10.3], [-5.25, 5.42, 10.32], [-5.24, 7.53, 10.32], [-0.31, 2.16, 11.03], [-1.95, 6.47, 12.48], [-5.62, -0.0, 13.17], [-5.62, 4.32, 13.17], [-2.74, 1.11, 13.17], [-2.74, 3.21, 13.17], [-3.53, 6.47, 13.87], [-5.19, 2.16, 15.34], [-3.09, 4.32, 16.03], [-3.09, 0.0, 16.03], [-0.21, 5.42, 16.03], [-0.21, 7.52, 16.03], [-1.0, 2.16, 16.73], [-2.66, 6.47, 18.19], [-0.56, -0.0, 18.89], [-0.56, 4.32, 18.89], [-3.44, 1.11, 18.89], [-3.44, 3.21, 18.89], [-4.23, 6.47, 19.59], [-0.12, 2.15, 21.05], [-3.79, 4.32, 21.76], [-3.8, 0.01, 21.79], [-0.91, 5.42, 21.74], [-0.92, 7.52, 21.75], [-1.68, 2.15, 22.48], [-3.34, 6.48, 23.87], [-1.23, 8.63, 24.66], [-1.23, 4.32, 24.63], [-4.19, 1.14, 24.58], [-4.15, 3.24, 24.54], [-5.06, 6.49, 25.05], [-6.88, 6.47, 6.72], [-10.74, 8.6, 7.54], [-10.74, 4.35, 7.54], [-7.82, 1.1, 7.44], [-7.82, 3.22, 7.44], [-8.48, 6.48, 8.08], [-10.26, 2.16, 9.61], [-8.14, 4.31, 10.3], [-8.14, 0.01, 10.3], [-11.01, 5.42, 10.32], [-11.01, 7.53, 10.32], [-6.07, 2.16, 11.03], [-7.71, 6.47, 12.48], [-11.38, -0.0, 13.17], [-11.38, 4.32, 13.17], [-8.5, 1.11, 13.17], [-8.5, 3.21, 13.17], [-9.29, 6.47, 13.87], [-10.95, 2.16, 15.34], [-8.85, 4.32, 16.03], [-8.85, 0.0, 16.03], [-5.97, 5.42, 16.03], [-5.97, 7.52, 16.03], [-6.76, 2.16, 16.73], [-8.42, 6.47, 18.19], [-6.32, -0.0, 18.89], [-6.32, 4.32, 18.89], [-9.2, 1.11, 18.89], [-9.2, 3.21, 18.89], [-9.99, 6.47, 19.59], [-5.88, 2.16, 21.04], [-9.56, 4.3, 21.77], [-9.55, 8.63, 21.76], [-6.67, 5.42, 21.73], [-6.68, 7.53, 21.74], [-7.44, 2.15, 22.46], [-9.1, 6.46, 23.85], [-7.02, 0.02, 24.67], [-7.0, 4.31, 24.6], [-9.92, 1.07, 24.52], [-9.93, 3.17, 24.54], [-10.76, 6.46, 25.13], [-7.19, 6.79, 49.28], [-5.81, 8.1, 47.74], [-7.19, 6.79, 46.2], [-5.81, 8.08, 43.15], [-7.19, 6.78, 41.6], [-5.81, 8.08, 40.06], [-7.2, 6.78, 36.97], [-5.81, 8.09, 35.43], [-7.2, 6.78, 33.89], [-5.81, 8.09, 30.86], [-7.19, 6.79, 29.31], [-5.82, 8.1, 27.79], [-9.29, 0.52, 49.28], [-7.91, 1.82, 47.74], [-9.29, 0.52, 46.2], [-7.91, 1.81, 43.15], [-9.29, 0.5, 41.6], [-7.91, 1.81, 40.06], [-9.29, 0.51, 36.97], [-7.91, 1.81, 35.43], [-9.29, 0.51, 33.89], [-7.91, 1.81, 30.85], [-9.28, 0.5, 29.3], [-7.89, 1.81, 27.76], [-8.24, 3.65, 49.28], [-6.86, 4.96, 47.74], [-8.24, 3.66, 46.2], [-6.86, 4.95, 43.15], [-8.24, 3.64, 41.6], [-6.86, 4.95, 40.06], [-8.24, 3.65, 36.97], [-6.86, 4.95, 35.43], [-8.24, 3.65, 33.89], [-6.86, 4.95, 30.84], [-8.25, 3.64, 29.31], [-6.85, 4.95, 27.78], [-0.91, 8.36, 49.28], [-11.05, 1.04, 47.74], [-0.91, 8.36, 46.2], [-11.05, 1.02, 43.15], [-0.91, 8.35, 41.6], [-11.05, 1.02, 40.06], [-0.91, 8.35, 36.97], [-11.05, 1.03, 35.43], [-0.91, 8.35, 33.89], [-11.04, 1.03, 30.86], [-0.91, 8.35, 29.34], [-11.06, 1.02, 27.78], [-11.38, 2.87, 49.28], [-10.0, 4.18, 47.74], [-11.38, 2.87, 46.2], [-10.0, 4.16, 43.15], [-11.38, 2.86, 41.6], [-10.0, 4.16, 40.06], [-11.39, 2.86, 36.97], [-10.0, 4.17, 35.43], [-11.39, 2.86, 33.89], [-9.99, 4.17, 30.86], [-11.37, 2.86, 29.32], [-10.0, 4.18, 27.79], [-10.34, 6.01, 49.28], [-8.95, 7.31, 47.74], [-10.34, 6.01, 46.2], [-8.95, 7.3, 43.15], [-10.34, 5.99, 41.6], [-8.96, 7.3, 40.06], [-10.34, 6.0, 36.97], [-8.96, 7.31, 35.43], [-10.34, 6.0, 33.89], [-8.94, 7.32, 30.86], [-10.33, 6.0, 29.32], [-8.94, 7.3, 27.77], [-4.05, 7.58, 49.28], [-2.67, 0.25, 47.74], [-4.05, 7.58, 46.2], [-2.67, 0.24, 43.15], [-4.05, 7.56, 41.6], [-2.67, 0.24, 40.06], [-4.05, 7.57, 36.97], [-2.67, 0.24, 35.43], [-4.05, 7.57, 33.89], [-2.68, 0.24, 30.86], [-4.05, 7.56, 29.31], [-2.65, 0.23, 27.77], [-3.0, 2.09, 49.28], [-1.62, 3.39, 47.74], [-3.0, 2.09, 46.2], [-1.62, 3.38, 43.15], [-3.0, 2.07, 41.6], [-1.62, 3.38, 40.06], [-3.01, 2.08, 36.97], [-1.62, 3.38, 35.43], [-3.01, 2.08, 33.89], [-1.62, 3.36, 30.86], [-3.01, 2.07, 29.31], [-1.61, 3.38, 27.78], [-1.95, 5.22, 49.28], [-0.57, 6.53, 47.74], [-1.95, 5.22, 46.2], [-0.57, 6.51, 43.15], [-1.96, 5.21, 41.6], [-0.58, 6.52, 40.06], [-1.96, 5.22, 36.97], [-0.58, 6.52, 35.43], [-1.96, 5.22, 33.89], [-0.57, 6.52, 30.88], [-1.96, 5.21, 29.34], [-0.59, 6.51, 27.81], [-6.14, 1.3, 49.28], [-4.76, 2.61, 47.74], [-6.14, 1.3, 46.2], [-4.76, 2.59, 43.15], [-6.15, 1.29, 41.6], [-4.77, 2.59, 40.06], [-6.15, 1.29, 36.97], [-4.77, 2.6, 35.43], [-6.15, 1.29, 33.89], [-4.76, 2.6, 30.86], [-6.14, 1.3, 29.33], [-4.77, 2.58, 27.78], [-5.1, 4.44, 49.28], [-3.72, 5.74, 47.74], [-5.1, 4.44, 46.2], [-3.72, 5.73, 43.15], [-5.1, 4.43, 41.6], [-3.72, 5.73, 40.06], [-5.1, 4.43, 36.97], [-3.72, 5.74, 35.43], [-5.1, 4.43, 33.89], [-3.72, 5.74, 30.87], [-5.08, 4.42, 29.31], [-3.69, 5.72, 27.79]], "relaxed_positions_A": [[-1.12, 6.47, 6.72], [-4.98, 8.6, 7.54], [-4.98, 4.35, 7.54], [-2.06, 1.1, 7.44], [-2.06, 3.22, 7.44], [-2.72, 6.48, 8.08], [-4.5, 2.16, 9.61], [-2.38, 4.31, 10.3], [-2.38, 0.01, 10.3], [-5.25, 5.42, 10.32], [-5.24, 7.53, 10.32], [-0.31, 2.16, 11.03], [-1.95, 6.47, 12.48], [-5.62, 0.0, 13.17], [-5.62, 4.32, 13.17], [-2.74, 1.11, 13.17], [-2.74, 3.21, 13.17], [-3.53, 6.47, 13.87], [-5.19, 2.16, 15.34], [-3.09, 4.32, 16.03], [-3.09, 0.0, 16.03], [-0.21, 5.42, 16.03], [-0.21, 7.52, 16.03], [-1.0, 2.16, 16.73], [-2.66, 6.47, 18.19], [-0.56, 0.0, 18.89], [-0.56, 4.32, 18.89], [-3.44, 1.11, 18.89], [-3.44, 3.21, 18.89], [-4.23, 6.47, 19.59], [-0.12, 2.15, 21.06], [-3.78, 4.32, 21.75], [-3.79, 0.0, 21.78], [-0.91, 5.41, 21.75], [-0.91, 7.53, 21.76], [-1.68, 2.15, 22.49], [-3.34, 6.47, 23.92], [-1.2, 8.62, 24.63], [-1.22, 4.31, 24.59], [-4.18, 1.14, 24.62], [-4.14, 3.25, 24.56], [-5.09, 6.48, 25.07], [-6.88, 6.47, 6.72], [-10.74, 8.6, 7.54], [-10.74, 4.35, 7.54], [-7.82, 1.1, 7.44], [-7.82, 3.22, 7.44], [-8.48, 6.48, 8.08], [-10.26, 2.16, 9.61], [-8.14, 4.31, 10.3], [-8.14, 0.01, 10.3], [-11.01, 5.42, 10.32], [-11.01, 7.53, 10.32], [-6.07, 2.16, 11.03], [-7.71, 6.47, 12.48], [-11.38, 0.0, 13.17], [-11.38, 4.32, 13.17], [-8.5, 1.11, 13.17], [-8.5, 3.21, 13.17], [-9.29, 6.47, 13.87], [-10.95, 2.16, 15.34], [-8.85, 4.32, 16.03], [-8.85, 0.0, 16.03], [-5.97, 5.42, 16.03], [-5.97, 7.52, 16.03], [-6.76, 2.16, 16.73], [-8.42, 6.47, 18.19], [-6.32, 0.0, 18.89], [-6.32, 4.32, 18.89], [-9.2, 1.11, 18.89], [-9.2, 3.21, 18.89], [-9.99, 6.47, 19.59], [-5.87, 2.16, 21.05], [-9.55, 4.3, 21.76], [-9.55, 8.62, 21.74], [-6.67, 5.42, 21.73], [-6.67, 7.53, 21.74], [-7.44, 2.15, 22.46], [-9.09, 6.45, 23.88], [-7.0, 0.02, 24.6], [-6.98, 4.3, 24.56], [-9.89, 1.05, 24.53], [-9.92, 3.15, 24.58], [-10.77, 6.44, 25.14], [-7.15, 6.81, 49.33], [-5.77, 8.11, 47.79], [-7.15, 6.81, 46.24], [-5.77, 8.1, 43.19], [-7.15, 6.79, 41.65], [-5.77, 8.1, 40.11], [-7.15, 6.8, 37.01], [-5.77, 8.1, 35.47], [-7.15, 6.8, 33.93], [-5.81, 8.09, 30.83], [-7.2, 6.8, 29.29], [-5.83, 8.11, 27.76], [-9.25, 0.53, 49.33], [-7.87, 1.83, 47.79], [-9.25, 0.53, 46.24], [-7.87, 1.82, 43.19], [-9.25, 0.52, 41.65], [-7.87, 1.82, 40.11], [-9.25, 0.52, 37.01], [-7.87, 1.83, 35.47], [-9.25, 0.52, 33.93], [-7.92, 1.82, 30.83], [-9.3, 0.51, 29.28], [-7.9, 1.82, 27.74], [-8.2, 3.67, 49.33], [-6.82, 4.97, 47.79], [-8.2, 3.67, 46.24], [-6.82, 4.96, 43.19], [-8.2, 3.65, 41.65], [-6.82, 4.96, 40.11], [-8.2, 3.66, 37.01], [-6.82, 4.96, 35.47], [-8.2, 3.66, 33.93], [-6.86, 4.95, 30.82], [-8.26, 3.65, 29.29], [-6.86, 4.95, 27.76], [-0.87, 8.38, 49.33], [-11.01, 1.05, 47.79], [-0.87, 8.38, 46.24], [-11.01, 1.04, 43.19], [-0.87, 8.36, 41.65], [-11.01, 1.04, 40.11], [-0.87, 8.37, 37.01], [-11.01, 1.04, 35.47], [-0.87, 8.37, 33.93], [-11.05, 1.03, 30.84], [-0.91, 8.36, 29.31], [-11.07, 1.04, 27.76], [-11.34, 2.88, 49.33], [-9.96, 4.19, 47.79], [-11.34, 2.88, 46.24], [-9.96, 4.17, 43.19], [-11.34, 2.87, 41.65], [-9.96, 4.17, 40.11], [-11.34, 2.87, 37.01], [-9.96, 4.18, 35.47], [-11.35, 2.87, 33.93], [-10.0, 4.17, 30.85], [-11.38, 2.87, 29.31], [-10.01, 4.19, 27.77], [-10.29, 6.02, 49.33], [-8.91, 7.33, 47.79], [-10.29, 6.02, 46.24], [-8.91, 7.31, 43.19], [-10.3, 6.01, 41.65], [-8.91, 7.31, 40.11], [-10.3, 6.01, 37.01], [-8.92, 7.32, 35.47], [-10.3, 6.01, 33.93], [-8.95, 7.32, 30.83], [-10.34, 6.01, 29.31], [-8.96, 7.31, 27.75], [-4.01, 7.59, 49.33], [-2.63, 0.26, 47.79], [-4.01, 7.59, 46.24], [-2.63, 0.25, 43.19], [-4.01, 7.58, 41.65], [-2.63, 0.25, 40.11], [-4.01, 7.58, 37.01], [-2.63, 0.26, 35.47], [-4.01, 7.58, 33.93], [-2.69, 0.24, 30.83], [-4.06, 7.56, 29.28], [-2.66, 0.23, 27.75], [-2.96, 2.1, 49.33], [-1.58, 3.4, 47.79], [-2.96, 2.1, 46.24], [-1.58, 3.39, 43.19], [-2.96, 2.08, 41.65], [-1.58, 3.39, 40.11], [-2.96, 2.09, 37.01], [-1.58, 3.4, 35.47], [-2.96, 2.09, 33.93], [-1.63, 3.37, 30.83], [-3.02, 2.07, 29.28], [-1.62, 3.39, 27.76], [-1.91, 5.24, 49.33], [-0.53, 6.54, 47.79], [-1.91, 5.24, 46.24], [-0.53, 6.53, 43.19], [-1.92, 5.22, 41.65], [-0.53, 6.53, 40.11], [-1.92, 5.23, 37.01], [-0.53, 6.53, 35.47], [-1.92, 5.23, 33.93], [-0.58, 6.53, 30.85], [-1.96, 5.22, 29.33], [-0.59, 6.52, 27.79], [-6.1, 1.31, 49.33], [-4.72, 2.62, 47.79], [-6.1, 1.31, 46.24], [-4.72, 2.6, 43.19], [-6.11, 1.3, 41.65], [-4.72, 2.61, 40.11], [-6.11, 1.3, 37.01], [-4.72, 2.61, 35.47], [-6.11, 1.31, 33.93], [-4.76, 2.6, 30.83], [-6.15, 1.3, 29.31], [-4.78, 2.59, 27.76], [-5.06, 4.45, 49.33], [-3.68, 5.76, 47.79], [-5.06, 4.45, 46.24], [-3.68, 5.74, 43.19], [-5.06, 4.44, 41.65], [-3.68, 5.74, 40.11], [-5.06, 4.44, 37.01], [-3.68, 5.75, 35.47], [-5.06, 4.44, 33.93], [-3.73, 5.74, 30.84], [-5.09, 4.43, 29.29], [-3.7, 5.72, 27.76]], "largest_force_eV_per_A": 0.011}, "run_times": ["structure search with the learned potential PET-MAD and D3 (216 atoms): 297 s on 16 vCPUs (AMD EPYC).", "r²SCAN+rVV10 potentials and edges of a bulk crystal in our DFT code, 2 runs (6 atoms): 5 s each on 16 vCPUs (AMD EPYC, Intel Xeon).", "HSE06 band edges of a bulk crystal in our DFT code, 2 runs (6 atoms): 6 to 10 s each on 16 vCPUs (AMD EPYC).", "r²SCAN+rVV10 relaxation of a slab in our DFT code, 3 runs (84 to 216 atoms): 68 to 735 s each on 16 vCPUs (AMD EPYC, Intel Xeon).", "r²SCAN+rVV10 single point of a slab in our DFT code, 3 runs (84 to 216 atoms): 38 to 489 s each on 16 vCPUs (AMD EPYC, Intel Xeon)."]}